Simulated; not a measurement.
{"formula": "Gd3BiRh4O14", "space_group": "R-3m", "property": "plasma frequency and Fermi velocity", "method": {"name": "r²SCAN", "program": "The DFT code and BoltzTraP2 26.3.1", "known_error": "In our tests on 28 metals, its plasma frequencies missed the measured ones by 13% in the median and were mostly too high, most of all in the magnets Fe and FeSn, at 1.7 and 2.6 times the measured."}, "notes": ["BoltzTraP2 interpolated the bands from 231 irreducible k-points. The sums over the Fermi surface are at 300 K, without spin–orbit coupling. The plasma frequency is Drude's, unscreened. All electrons are taken to have one mean free path λ, which isn't calculated. Correlations that make electrons heavier are left out.", "These are the figures of the magnetic order that is given, and can change much with that order.", "The remaining notes are on the crystal's structure and ground state.", "Without a U, r²SCAN can turn an insulating oxide or halide with moments into a metal.", "The magnetic orders were compared without spin–orbit coupling, which is strong on Rh, and can change which is lowest.", "r²SCAN can give a metal moments that are too large, or that the real one lacks, and can choose the wrong order."], "caution": "The crystal's structure or ground state is in some doubt; see the notes after the results.", "values": {"plasma_frequency_eV": 1.33, "rms_fermi_velocity_1e5_m_per_s": 1.99, "resistivity_times_mean_free_path_1e-16_ohm_m2": 59.5, "lowest_plasma_frequency_eV": 1.15, "highest_plasma_frequency_eV": 1.4, "resistivity_times_mean_free_path_along_best_axis_1e-16_ohm_m2": 53.0, "resistivity_times_mean_free_path_along_worst_axis_1e-16_ohm_m2": 78.7, "spin_polarisation_of_current_percent": -7}, "structure": {"cell": {"a": 7.193, "c": 17.79}, "sites": [["Gd", "9d", 0.5, 0, 0.5], ["Bi", "3a", 0, 0, 0], ["Rh", "3b", 0, 0, 0.5], ["Rh", "9e", 0.5, 0, 0], ["O", "6c", 0, 0, 0.1247], ["O", "18h", 0.1388, 0.8612, 0.6947], ["O", "18h", 0.1396, 0.8604, 0.4446]], "relaxed_in": "r²SCAN", "starting_structure": "a guess, made by putting other elements into another crystal's structure, and relaxing or resizing it with learned potentials"}, "ground_state": {"method": "r²SCAN", "program": "dft", "energy_above_hull_meV_per_atom": 0, "magnetic_order": "ferromagnetic", "kind_of_order_is_decided_in_this_method": false}, "notes_on_the_results": {"notes": ["The plasma frequency is 1.40 eV in the ab plane and 1.15 along c, with a root mean square of 1.33.", "The resistivity times λ is 53.0 × 10⁻¹⁶ Ω m² in the ab plane and 78.7 along c, with a harmonic mean of 59.5.", "The mean plasma frequency is 0.90 eV for the majority spin and 0.97 eV for the minority spin, which add in squares. In these sums the two spins have 0.07 and 0.13 states per eV and atom, with root-mean-square velocities of 2.26 and 1.83 × 10⁵ m/s. With one relaxation time, the current's spin polarisation is 7%, in favour of the minority spin.", "The remaining notes are on the crystal's structure and ground state.", "The magnetic order is undecided, since the lowest states are too close to rank with confidence."]}, "run_times": {"this_property": ["r²SCAN single point with band energies, 7 runs (22 atoms, 7×7×7 k-mesh, spin-polarised): from 32 s (bands at 44 k-points) to 74 s (bands at 231 k-points) on 16 vCPUs (Intel Xeon), summing to 5.8 min.", "BoltzTraP2, band interpolation and Boltzmann transport, 3 runs (22 atoms, 12 bands): from 3 s (44 irreducible k-points) to 4 s (231 irreducible k-points) on 4 vCPUs (AMD EPYC), summing to 10 s.", "Together these used 94 vCPU-minutes."]}}